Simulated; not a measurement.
{"title": "Ordered monolayers of R–OH (R = octyl) on bare α-Al₂O₃(0001)", "method": "Plane-wave PAW DFT in VASP 6.6.1, at 0 K with no vibrations. rev-vdW-DF2 relaxed the structures, and r²SCAN+rVV10, optB88-vdW and BEEF-vdW are single points on those. The three vdW-DFs use VASP's recommended PAW datasets at 500 eV, and r²SCAN+rVV10 harder ones at 600 eV. The single points have real-space projectors, a dipole correction and on a metal a finer mesh of k-points than the relaxations. Smearing is Gaussian, of 0.15 eV on a metal and otherwise 0.03, and energies are extrapolated to none. At each density, rigid molecules with extended chains were packed from random starts, the learned potential PET-MAD-S with D3 relaxed and varied the best of those, and DFT relaxed the lowest few. The free molecule is the lowest of up to four conformers, with its chain extended. A second search on the potential began from the lowest arrangements of the heads and their protons that it had found with ethyl tails.", "known_errors": "This kind of calculation missed our marks against measured monolayers, each of which was compared at its measured density, or else at the one with the lowest energy per molecule. For 33 layers the change of work function was off by 0.5 to 0.6 eV (69 to 87%, by the functional), mostly too negative, which is about as poor as guessing one value. Only 8 of those were measured from a clean face, and there rev-vdW-DF2 was off by 0.4 eV (56%). The tilts of 22 were off by 23° (109%), mostly too large. The thicknesses of 13 were off by 18%, and the densities of 18 by 19%, both mostly too small. The energies are unchecked. A second, harder search of 55 random layers found a packing over 0.1 eV lower for 3 of them, by up to 0.3 eV (16%). It moved their changes of work function, which depend strongly on the packing, by about 0.14 eV (12%) on average, and by up to 1.6 eV. Finer k-points moved 16 layers' energies by at most 0.02 eV (0.3% on average). The layer is a perfect crystal with at most three molecules in its cell, on a flat face. So small a cell can space the heads unevenly, which overstates a layer's crowding. A real layer has disordered chains, domains and pinholes, and may rebuild the face, as thiolates do on Cu, Ag and Au by binding adatoms. The search started from the stated form of the head, with acidic protons free to move, so another form may be lower. No barrier to forming the layer, or to its falling apart, was calculated. The energies leave out the entropy that a gas loses on binding, and any solvent, so they don't by themselves say which density forms. ", "face": {"name": "bare α-Al₂O₃(0001)", "made": "The slab was cut from the bulk crystal, with 4 Al–O₃–Al layers, of which the lowest is held. Its back is bare and relaxed. It keeps the lattice constants of r²SCAN+rVV10, and was relaxed again in each layer's own cell."}, "molecule": {"formula": "C₈H₁₈O", "smiles": "OCCCCCCCC", "R": "octyl"}, "equation": "R–OH → RO* + H*", "notation": "* marks what is on the face, and a negative energy is downhill from the clean face and the gas. The H* is on one of the face's anions. A tilt is from the face's normal, and the thickness runs from the clean face's highest atom to each molecule's highest, both other than H, and is averaged over the cell's molecules. The change of work function is that of the vacuum level over the face, against that under the slab. It leaves out band bending.", "layers": [{"molecules_per_nm²": 5.11, "area_per_molecule_Å²": 19.6, "molecules_in_the_cell": 1, "k_points": "4×4", "energy_of_the_equation_per_molecule_eV": {"rev-vdW-DF2": -2.25, "r²SCAN+rVV10": -2.29, "optB88-vdW": -2.61, "BEEF-vdW": -2.11}, "energy_per_area_in_rev-vdW-DF2_eV_per_nm²": -11.5, "change_of_work_function_eV": {"rev-vdW-DF2": 1.16, "r²SCAN+rVV10": 1.31, "optB88-vdW": 1.18, "BEEF-vdW": 1.31}, "tilt_of_each_tail_degrees": [20], "thickness_Å": 11.6, "gauche_bonds_within_the_cell's_tails": 0, "each_molecule's_bonds_to_the_face_Å": ["O–Al 1.71"], "packings_relaxed_with_the_potential": 169, "DFT's_other_packings_above_it_eV_per_molecule": [0.03, 0.04]}, {"molecules_per_nm²": 3.41, "area_per_molecule_Å²": 29.3, "molecules_in_the_cell": 2, "k_points": "3×3", "energy_of_the_equation_per_molecule_eV": {"rev-vdW-DF2": -2.28, "r²SCAN+rVV10": -2.41, "optB88-vdW": -2.61, "BEEF-vdW": -2.02}, "energy_per_area_in_rev-vdW-DF2_eV_per_nm²": -7.8, "change_of_work_function_eV": {"rev-vdW-DF2": -0.41, "r²SCAN+rVV10": -0.35, "optB88-vdW": -0.41, "BEEF-vdW": -0.37}, "tilt_of_each_tail_degrees": [51, 58], "thickness_Å": 8.1, "gauche_bonds_within_the_cell's_tails": 0, "each_molecule's_bonds_to_the_face_Å": ["O–Al 1.90", "O–Al 1.74"], "packings_relaxed_with_the_potential": 435, "DFT's_other_packings_above_it_eV_per_molecule": [0.05, 0.06, 0.08], "notes_on_the_results": {"doubts": ["Protons moved as it relaxed. In each cell the molecules have given 1 to the face, where by the equation they give 2. The values are of the relaxed structure."]}}, {"molecules_per_nm²": 2.56, "area_per_molecule_Å²": 39.1, "molecules_in_the_cell": 1, "k_points": "2×4", "energy_of_the_equation_per_molecule_eV": {"rev-vdW-DF2": -2.26, "r²SCAN+rVV10": -2.36, "optB88-vdW": -2.6, "BEEF-vdW": -2.11}, "energy_per_area_in_rev-vdW-DF2_eV_per_nm²": -5.8, "change_of_work_function_eV": {"rev-vdW-DF2": 1.05, "r²SCAN+rVV10": 1.14, "optB88-vdW": 1.06, "BEEF-vdW": 1.12}, "tilt_of_each_tail_degrees": [63], "thickness_Å": 6.8, "gauche_bonds_within_the_cell's_tails": 0, "each_molecule's_bonds_to_the_face_Å": ["O–Al 1.72"], "packings_relaxed_with_the_potential": 184, "DFT's_other_packings_above_it_eV_per_molecule": [0.06, 0.23]}], "between_the_densities": {"molecules_per_nm²_with_the_lowest_energy_per_molecule": {"rev-vdW-DF2": 3.41, "r²SCAN+rVV10": 3.41, "optB88-vdW": 5.11, "BEEF-vdW": 5.11}, "one_density_is_within_0.05_eV_of_the_lowest_in_every_method": false, "energy_of_each_added_molecule_eV": {"from 2.56 to 3.41 per nm²": {"rev-vdW-DF2": -2.3, "r²SCAN+rVV10": -2.6, "optB88-vdW": -2.6, "BEEF-vdW": -1.8}, "from 3.41 to 5.11 per nm²": {"rev-vdW-DF2": -2.2, "r²SCAN+rVV10": -2.0, "optB88-vdW": -2.6, "BEEF-vdW": -2.3}}, "note": "An added molecule's energy is a small difference between two layers, which magnifies their errors several times."}, "structure_of_one_layer": {"molecules_per_nm²": 5.11, "cell_Å": [[4.491, -1.556, 0.0], [-0.898, 4.668, 0.0], [0.0, 0.0, 36.0]], "atoms_Å": ["Al 0.00 0.00 1.00 held", "O 2.92 -0.97 1.14 held", "O 3.87 1.45 1.14 held", "O 1.30 1.07 1.14 held", "Al 0.90 2.59 2.00 held", "Al 2.70 0.52 2.30", "O 0.62 4.05 3.31", "O -0.21 1.62 3.29", "O 2.30 2.11 3.30", "Al -0.00 0.00 4.18", "Al 0.91 2.59 4.64", "O -0.62 3.19 5.49", "O 1.09 0.96 5.52", "O 2.23 3.60 5.51", "Al 2.66 0.52 6.43", "Al 0.05 -0.08 6.79", "O 2.49 1.96 7.64", "O 1.60 -0.49 7.62", "O 4.17 -0.05 7.81", "Al 1.04 2.63 8.37", "O 1.06 2.73 10.08", "C 1.65 1.80 10.99", "C 1.97 2.47 12.32", "C 2.51 1.47 13.34", "C 2.86 2.11 14.69", "C 3.38 1.09 15.71", "C 3.71 1.70 17.07", "C 4.20 0.68 18.09", "C 4.48 1.29 19.46", "H 0.96 0.94 11.15", "H 2.59 1.37 10.57", "H 1.05 2.95 12.70", "H 2.70 3.28 12.15", "H 3.40 0.97 12.93", "H 1.76 0.67 13.51", "H 3.63 2.90 14.54", "H 1.98 2.62 15.10", "H 2.62 0.30 15.84", "H 4.27 0.58 15.30", "H 4.48 2.49 16.94", "H 2.82 2.22 17.46", "H 3.44 -0.12 18.19", "H 5.11 0.18 17.70", "H 5.24 2.09 19.40", "H 3.57 1.74 19.89", "H 4.85 0.53 20.17", "H 3.58 -0.15 8.59"]}, "run_times": ["rev-vdW-DF2 relaxation of a molecule in VASP, with the learned potential PET-MAD-S choosing the steps, 2 runs (27 atoms): 233 to 370 s each on 32 vCPUs (AMD EPYC).", "single points of a molecule in VASP, in rev-vdW-DF2, optB88-vdW, BEEF-vdW (27 atoms): 374 s on 32 vCPUs (AMD EPYC).", "single points of a molecule in VASP, in r²SCAN+rVV10 (27 atoms): 314 s on 32 vCPUs (Intel Xeon).", "search over packings with the learned potential PET-MAD-S and D3, 12 runs (29 to 67 atoms): 111 to 434 s each on 16 vCPUs (AMD EPYC, Intel Xeon).", "rev-vdW-DF2 relaxation in VASP, with the learned potential PET-MAD-S choosing the steps, 7 runs (20 to 47 atoms): 390 to 1,056 s each on 16 vCPUs (AMD EPYC, Intel Xeon).", "single points in VASP, in rev-vdW-DF2, optB88-vdW, BEEF-vdW, 3 runs (20 to 47 atoms): 482 to 807 s each on 16 vCPUs (AMD EPYC).", "single points in VASP, in r²SCAN+rVV10, 6 runs (20 to 114 atoms): 371 to 838 s each on 32 vCPUs (AMD EPYC, Intel Xeon).", "single points in VASP, in rev-vdW-DF2, with spin (47 atoms): 363 s on 16 vCPUs (AMD EPYC).", "search over packings with the learned potential PET-MAD-S and D3, 7 runs (78 to 114 atoms): 610 to 1,114 s each on 32 vCPUs (AMD EPYC, Intel Xeon).", "rev-vdW-DF2 relaxation in VASP, with the learned potential PET-MAD-S choosing the steps, 10 runs (60 to 114 atoms): 520 to 1,305 s each on 32 vCPUs (AMD EPYC, Intel Xeon).", "single points in VASP, in rev-vdW-DF2, optB88-vdW, BEEF-vdW, 3 runs (60 to 114 atoms): 408 to 729 s each on 32 vCPUs (AMD EPYC, Intel Xeon).", "single points in VASP, in rev-vdW-DF2, with spin, 2 runs (67 to 114 atoms): 392 to 800 s each on 32 vCPUs (AMD EPYC, Intel Xeon)."]}